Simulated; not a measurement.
{"series": "Adsorption of trimethylsilyl compounds, Me3SiX, on amorphous Al₂O₃ with 7.2 OH per nm², beyond DFT", "what_changes": "the group X", "about": "These values are gathered from the members' own records, and the series may have further members that aren't given here. A pair of members is compared in the methods that have both. The methods disagree on it if two put it in opposite orders, each by more than any stated margin, and it's otherwise too close to tell if one is within that margin. Signs are counted likewise. A percentage is null where the mean size is within the margin. Agreement between methods doesn't show that they're right.", "quantities": [{"quantity": "adsorption energy, in eV", "methods_and_checks": ["Plane-wave PAW DFT, with one adsorbate in a periodic slab's cell. A learned potential proposed the poses, r²SCAN+rVV10 relaxed the best, and the other functionals took its lowest structure, which they relaxed again on metals and left as it was elsewhere, so another form may be lower in them. Each value is for the lowest structure found in which the adsorbate stays whole, counted from the clean slab and the free adsorbate, and is negative for binding. A member that reacted in every start, or in effect in its lowest structure, is missing. Reactions weren't searched for and no barrier was calculated, so a member with no remark on a lower product may be only metastable too. Members can also differ in their cell, as each one's coverage shows, and unlike surfaces in their slab's thickness and in how fully they're ended. The methods beyond DFT are single points on r²SCAN+rVV10's structures. The RPA takes the whole slab and PBEsol's orbitals, and rSE adds renormalised single excitations. A CCSD(T)-corrected value is RPA+rSE's on the slab, or failing that r²SCAN+rVV10's, plus CCSD(T)'s difference from it on a capped cluster."], "members": [{"member": "SiMe3Cl", "note": "0.9 per nm²; hydrogen-bonded; counted from a metastable form of the clean slab; the search also met a lower product of a reaction, at -1.61 eV in r²SCAN+rVV10; in r²SCAN+rVV10 its class is unchecked against measurements; in RPA+rSE its class is unchecked against measurements", "RPA+rSE": -0.65, "RPA": -0.45, "r²SCAN+rVV10": -0.71, "rev-vdW-DF2": -0.62, "RPBE-D3": -0.68, "HSE06-D3": -0.84, "ωB97M-V": -0.77}, {"member": "SiMe3(OMe)", "note": "0.9 per nm²; O bonded to the surface's Al at 1.98 Å; counted from a metastable form of the clean slab; in r²SCAN+rVV10 its class is unchecked against measurements; in RPA+rSE its class is unchecked against measurements", "RPA+rSE": -1.16, "RPA": -0.92, "r²SCAN+rVV10": -1.19, "rev-vdW-DF2": -1.05, "RPBE-D3": -1.06, "HSE06-D3": -1.17, "ωB97M-V": -1.28}, {"member": "SiMe3(NMe2)", "note": "0.9 per nm²; N bonded to the surface's Al at 2.12 Å; counted from a metastable form of the clean slab; in r²SCAN+rVV10 its class is unchecked against measurements; in RPA+rSE its class is unchecked against measurements", "RPA+rSE": -1.2, "RPA": -0.85, "r²SCAN+rVV10": -1.18, "rev-vdW-DF2": -1.04, "RPBE-D3": -1.13, "HSE06-D3": -1.15, "ωB97M-V": -1.3}], "agreement": {"margin": 0.05, "all methods": {"on_each_member's_sign": {"agree": 3, "disagree": 0}, "on_each_pair's_order": {"agree": 2, "disagree": 1}}, "RPA against RPA+rSE": {"on_each_member's_sign": {"agree": 3, "disagree": 0}, "on_each_pair's_order": {"agree": 2, "disagree": 0, "too_close_to_tell": 1}, "mean_difference": 0.263, "mean_absolute_difference_as_percent_of_the_mean_size": 26.2, "mean_absolute_difference_in_changes_between_members_as_percent_of_their_mean_size": 27.3}, "r²SCAN+rVV10 against RPA+rSE": {"on_each_member's_sign": {"agree": 3, "disagree": 0}, "on_each_pair's_order": {"agree": 2, "disagree": 0, "too_close_to_tell": 1}, "mean_difference": -0.0233, "mean_absolute_difference_as_percent_of_the_mean_size": 3.7, "mean_absolute_difference_in_changes_between_members_as_percent_of_their_mean_size": 14.5}, "rev-vdW-DF2 against RPA+rSE": {"on_each_member's_sign": {"agree": 3, "disagree": 0}, "on_each_pair's_order": {"agree": 2, "disagree": 0, "too_close_to_tell": 1}, "mean_difference": 0.1, "mean_absolute_difference_as_percent_of_the_mean_size": 10.0, "mean_absolute_difference_in_changes_between_members_as_percent_of_their_mean_size": 23.6}, "RPBE-D3 against RPA+rSE": {"on_each_member's_sign": {"agree": 3, "disagree": 0}, "on_each_pair's_order": {"agree": 2, "disagree": 0, "too_close_to_tell": 1}, "mean_difference": 0.0467, "mean_absolute_difference_as_percent_of_the_mean_size": 6.6, "mean_absolute_difference_in_changes_between_members_as_percent_of_their_mean_size": 23.6}, "HSE06-D3 against RPA+rSE": {"on_each_member's_sign": {"agree": 3, "disagree": 0}, "on_each_pair's_order": {"agree": 2, "disagree": 0, "too_close_to_tell": 1}, "mean_difference": -0.05, "mean_absolute_difference_as_percent_of_the_mean_size": 8.3, "mean_absolute_difference_in_changes_between_members_as_percent_of_their_mean_size": 43.6}, "ωB97M-V against RPA+rSE": {"on_each_member's_sign": {"agree": 3, "disagree": 0}, "on_each_pair's_order": {"agree": 2, "disagree": 0, "too_close_to_tell": 1}, "mean_difference": -0.113, "mean_absolute_difference_as_percent_of_the_mean_size": 11.3, "mean_absolute_difference_in_changes_between_members_as_percent_of_their_mean_size": 3.6}}}]}